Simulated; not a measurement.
{"film": "amorphous In–Zn oxide (In:Zn = 1:2)", "defect": "one added F", "series": "Added F atoms in amorphous In–Zn oxide (In:Zn = 1:2), from site to site", "method": "Plane-wave PAW DFT in our DFT code, at the one k-point (¼, ¼, ¼) and at the film's own fixed lattice. r²SCAN found the structures, with the middle of a smooth cutoff at 330 eV in the searches and then at 540 eV. HSE06, DD-PBE0 and HISS are single points at those structures, at 510 eV. DD-PBE0 has 1/ε∞ = 0.249 of exact exchange, by the film's calculated ε∞, and HISS is a double range-separated hybrid. An even number of electrons was relaxed without spin, and then tested for a lower magnetic state in r²SCAN, but not in the hybrids. \"HSE06, relaxed\" is no single point, but has each structure converged again in HSE06. At each charge DFT relaxed starting structures about the site. Where a first round of those gave a form of the wanted sort, with an even number of electrons, a learned potential proposed more. The lowest form of that sort was taken, which needn't be the lowest in the cell. Where hops were searched, it then settled, step by step, into any lower minimum that it reaches with its charge kept, either over less than 0.2 eV or, if that minimum is no hop away, by a way no higher than its lowest hop. The film wasn't annealed about it. Only the ion F⁻ was searched, between the film's atoms or in the place of an O that it pushes out. The first starts lay within about 3.5 Å of the chosen O, and were followed wherever they relaxed to. A hop moves the defect by over 1.5 Å, or changes which anions are bonded to each other. It keeps its charge all the way, and in r²SCAN has a barrier back of at least 0.15 eV. Ways on which the charge leaves for a band weren't aimed at, and don't count. A move of under 2.5 Å counts only if the ion both loses a metal and gains one. Changing places with an O was hardly searched. A hop may only cross the void that it's in, and leaving that can take several times as much, so the lowest doesn't show how mobile it is. A hop's barrier is r²SCAN's highest saddle over the start, with no zero-point energy or correction for images. Where it has several, those within 0.1 eV of that one were tested too, and some lower ones, as where its prefactor is large. Its rate adds the waiting time over any of them that lengthens the wait by a quarter or more in some method. An untested one may still be the slowest. A rate is along that one way, and counts no time in any minimum but the start. A hop's end may fall further. A single hop may be undone, so these aren't the activation energies of diffusion. Climbing-image nudged elastic bands (NEBs) ran towards the likeliest neighbouring minima. A saddle was sought at each hump, and any that converged was relaxed down both sides, until saddles, or NEBs with no hump, joined the two ends, or a few rounds had run. The lowest hops found are given, with each sort of end in turn. Rates are from harmonic transition-state theory with quantum modes and no thermal expansion, times Skodje and Truhlar's tunnelling factor for a parabolic barrier. A prefactor is one saddle's rate divided by exp(−barrier/kT), so it includes the zero-point energy, which the barrier leaves out. Every method's rate has r²SCAN's prefactor, in which any other mode within 15 cm⁻¹ of zero counts as 15. The modes are the whole cell's, at the lower cutoff. Structures and charges are r²SCAN's. A way that was still unjoined after a few rounds of NEBs was dropped, unless those put it under every joined hop, in which case more were run. In, Ga and Zn count as bonded to O, F or N within 2.65, 2.35 and 2.5 Å, and to Cl within 0.35 more. Two anions are bonded within 2.1 Å, or 2.3 with Cl. A metal's count of O leaves out an added O₂. Its bond to O is broken or made if it passes that length by 0.15 Å on both sides.", "film's_making": "The film is modelled by 7 cubic, periodic and stoichiometric cells of 156 atoms, with no surface and no hydrogen of their own. A learned potential cooled each from a melt, at 10 K/ps from 1,900 to 700 K, at no pressure. 1 more of this film's cells was dropped for beginning to crystallise. r²SCAN relaxed the cells to zero pressure, though a cube keeps a shear stress of about 1 GPa, and aged them: it put a vacancy (neutral, and +2) or a proton at each O, or a hydride beside each metal atom, relaxed, undid that and relaxed again, and kept any form that was over 0.04 eV lower with no O–O or metal–metal bond. A wider search can still find lower ones. A sputtered or ALD film isn't made so, and its structure may differ.", "known_errors": "At 14 sites of seven such defects in two compositions, r²SCAN's search was repeated with about twice the starts and paths. Two, of F and Cl in an O's place, found lower starts and hadn't ended. Of the others' 14 lowest barriers, eight stayed within 0.05 eV, and six fell, by 3 to 23%, so a lower hop is often missed. Converged again in cells four times as large, in r²SCAN at the lower cutoff, 13 barriers moved by 0.06 eV (root mean square; 4% of their mean), and one of them by about 20%. Another, which moves 26 atoms, didn't converge there. At the same structures, 94 r²SCAN barriers, none of them O₂'s, differed in VASP by 0.05 eV (root mean square; 4% of their mean), and the oxide ion's by 9%. Against the RPA at the same structures, 131 barriers of F, Cl, N₂ and the oxide ion differed by 8% in r²SCAN, 4% in HSE06, 5% in DD-PBE0 and 14% in HISS (root mean squares, over their mean of 1.3 eV). These defects' prefactors weren't tested, and nor was the harmonic approximation.", "lab_check": "We know of no measured barrier or rate that is surely this defect's, so these values are unchecked.", "cell": {"atoms": "In24 Zn48 O84", "side_Å": 12.46, "film's_density_g/cm³": 6.17}, "site": "cell 1, site 98, an O that was chosen at random, apart from its cell's others, though its defect then led to a lower form of the cell", "charges": [{"charge": "−1", "start": {"it_is": "a fluoride ion", "its_anions": [{"atom": "F", "its_metals_(and_how_many_O_each_has)": "In at 2.16 Å (5 O), In at 2.23 Å (5 O)", "Bader_charge_e": -0.8}]}, "search": "21 relaxations at neighbouring places, 32 NEBs and 24 saddles, some of which may be the same", "hops": [{"hop": "F moves to another place", "its_move_Å": 5.59, "its_metals": {"kept": "none", "lost": "In2", "gained": "InZn2"}, "saddles_on_the_way": 1, "film's_change": {"furthest_move": "F by 5.59 Å", "move_over_0.5_Å": "1 F and 1 O", "bonds_broken": "1 Zn–O", "bonds_made": "1 In–O"}, "saddle": {"its_unstable_mode_moves_most": "F", "its_anions": [{"atom": "F", "its_metals_(and_how_many_O_each_has)": "Zn at 1.98 Å (4 O), Zn at 2.01 Å (3 O)", "Bader_charge_e": -0.81}], "atoms_within_3.5_Å_of_the_moving_F_xyz": "F 0.00 0.00 0.00; Zn 1.40 1.40 0.14; Zn -1.61 1.16 -0.25; O 1.71 -0.05 1.75; O -2.24 -0.49 -0.98; O 0.61 -2.45 0.18; Zn 0.38 -1.50 2.04; O -0.15 2.46 -0.69; Zn -1.62 -2.13 -0.05; In 2.38 -1.43 0.03; O 2.73 0.32 -0.99; O -1.42 -2.12 2.07; O 0.26 0.36 -3.32; In -1.66 -0.55 -2.95; O -2.57 2.03 1.15", "imaginary_wavenumber_cm⁻¹": 109}, "end": {"it_is": "a fluoride ion", "its_anions": [{"atom": "F", "its_metals_(and_how_many_O_each_has)": "Zn at 2.20 Å (3 O), In at 2.21 Å (5 O), Zn at 2.33 Å (4 O)", "Bader_charge_e": -0.81}]}, "end_over_the_start_eV": {"r²SCAN": 0.08, "HSE06": 0.15, "DD-PBE0": 0.15, "HISS": 0.2, "HSE06, relaxed": 0.15}, "barrier_eV": {"r²SCAN": 1.67, "HSE06": 1.75, "DD-PBE0": 1.75, "HISS": 1.96, "HSE06, relaxed": 1.75}, "barrier's_range_across_methods": {"eV": 0.29, "percent_of_their_mean": 16}, "zero-point_change_eV": -0.05, "rates": {"100 °C": {"prefactor_THz": 31.0, "log10_of_the_rate_per_second": {"r²SCAN": -9.0, "HSE06": -10.1, "DD-PBE0": -10.1, "HISS": -13.0, "HSE06, relaxed": -10.1}, "range_in_decades": 3.9}, "250 °C": {"prefactor_THz": 26.0, "log10_of_the_rate_per_second": {"r²SCAN": -2.6, "HSE06": -3.4, "DD-PBE0": -3.4, "HISS": -5.5, "HSE06, relaxed": -3.4}, "range_in_decades": 2.8}, "400 °C": {"prefactor_THz": 25.0, "log10_of_the_rate_per_second": {"r²SCAN": 0.9, "HSE06": 0.3, "DD-PBE0": 0.3, "HISS": -1.3, "HSE06, relaxed": 0.3}, "range_in_decades": 2.2}}}, {"hop": "F moves to another place", "its_move_Å": 5.08, "its_metals": {"kept": "none", "lost": "In2", "gained": "InZn2"}, "saddles_on_the_way": 2, "film's_change": {"furthest_move": "F by 5.08 Å", "move_over_0.5_Å": "1 F and 2 O", "bonds_broken": "2 Zn–O", "bonds_made": "1 In–O and 1 Zn–O"}, "saddle": {"its_unstable_mode_moves_most": "O", "its_anions": [{"atom": "F", "its_metals_(and_how_many_O_each_has)": "Zn at 2.01 Å (4 O), In at 2.16 Å (4 O), Zn at 2.38 Å (5 O), In at 2.56 Å (5 O)", "Bader_charge_e": -0.8}], "moving_O's_metals": "Zn at 1.88 Å (4 O), Zn at 1.92 Å (5 O), Zn at 1.93 Å (4 O)", "atoms_within_3.5_Å_of_the_moving_O_xyz": "O 0.00 0.00 0.00; Zn -0.69 -0.87 1.51; Zn 0.19 1.36 -1.34; Zn 1.80 -0.69 0.06; F -1.13 1.00 2.10; O 2.23 0.69 -1.29; O 1.40 -2.35 -1.02; O -2.07 1.68 -1.29; In -0.23 -1.92 -2.26; O 0.13 0.11 -3.04; O -2.82 -1.00 0.93; O -2.21 -1.31 -1.97; In -3.07 1.00 0.42; In -0.31 2.94 1.62; O -0.95 -2.79 1.66; Zn -1.93 0.45 -2.81; O 2.64 -1.39 1.72", "imaginary_wavenumber_cm⁻¹": 105}, "end": {"it_is": "a fluoride ion", "its_anions": [{"atom": "F", "its_metals_(and_how_many_O_each_has)": "Zn at 1.96 Å (3 O), In at 2.20 Å (5 O), Zn at 2.36 Å (4 O)", "Bader_charge_e": -0.81}]}, "end_over_the_start_eV": {"r²SCAN": 0.97, "HSE06": 0.99, "DD-PBE0": 0.99, "HISS": 1.01, "HSE06, relaxed": 0.99}, "barrier_eV": {"r²SCAN": 1.91, "HSE06": 1.98, "DD-PBE0": 1.98, "HISS": 2.04, "HSE06, relaxed": 1.97}, "barrier's_range_across_methods": {"eV": 0.13, "percent_of_their_mean": 6}, "zero-point_change_eV": 0.0, "rates": {"100 °C": {"prefactor_THz": 4.6, "log10_of_the_rate_per_second": {"r²SCAN": -13.2, "HSE06": -14.1, "DD-PBE0": -14.1, "HISS": -14.9, "HSE06, relaxed": -14.0}, "range_in_decades": 1.7}, "250 °C": {"prefactor_THz": 5.1, "log10_of_the_rate_per_second": {"r²SCAN": -5.7, "HSE06": -6.4, "DD-PBE0": -6.4, "HISS": -7.0, "HSE06, relaxed": -6.3}, "range_in_decades": 1.2}, "400 °C": {"prefactor_THz": 5.3, "log10_of_the_rate_per_second": {"r²SCAN": -1.6, "HSE06": -2.1, "DD-PBE0": -2.1, "HISS": -2.6, "HSE06, relaxed": -2.1}, "range_in_decades": 1.0}}}], "barriers_of_the_other_hops_that_were_found,_in_r²SCAN_at_the_lower_cutoff_eV": [2.1, 2.24, 2.37]}], "note_on_the_runs": "A run of rough relaxations has up to four, with the time of all and the steps of the longest.", "run_times": ["rough r²SCAN relaxations of a search, in our DFT code, 6 runs (157 atoms): 264 to 670 s each on 4 vCPUs (AMD EPYC, AMD EPYC 9755, Intel Xeon).", "rough r²SCAN bands, with their saddles and descents, in our DFT code, 32 runs (157 atoms): 146 to 8,091 s each on 4 vCPUs (AMD EPYC, AMD EPYC 9755, Intel Xeon).", "r²SCAN saddle search and single point, in our DFT code, 2 runs (157 atoms): 227 to 367 s each on 8 vCPUs (AMD EPYC, AMD EPYC 9755).", "single points in HSE06, DD-PBE0, HISS, with the search for lower states, in our DFT code, 4 runs (157 atoms): 35 to 40 s each on one H100.", "HSE06 saddle search and single point, in our DFT code, 2 runs (157 atoms): 23 to 27 s each on one H100.", "r²SCAN relaxation and single point, in our DFT code, 2 runs (157 atoms): 155 to 207 s each on 8 vCPUs (AMD EPYC, AMD EPYC 9755).", "HSE06 relaxation and single point, in our DFT code, 2 runs (157 atoms): 21 to 25 s each on one H100.", "the whole cell's rough r²SCAN force constants, by finite differences, in our DFT code, 3 runs (157 atoms): 170 to 194 s each on one H100."]}